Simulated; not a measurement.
{"subject": "a clean grain boundary", "material": "TaN (WC type)", "boundary": "(10-12) twin boundary", "method": "Plane-wave PAW DFT in our DFT code, at 0 K, without vibrations or spin–orbit coupling. The cell is a periodic bicrystal of 44 atoms, with two equivalent boundaries about 14 Å apart. r²SCAN relaxed its atoms (to 0.01 eV/Å, from a shaken start in place of the program's test for saddles) and its third vector, with the other two held at r²SCAN's bulk lattice. The boundary's energy is the bicrystal's excess over the perfect crystal, on the same k-points in the plane. The work of separation is the energy to part one boundary into two faces in the same repeat, so it has no plastic work and no larger reconstruction. The faces are as the cut leaves them, and may keep part of the boundary. r²SCAN relaxed the faces on a coarser mesh, and their energy is on the bicrystal's. The values in PBEsol and RPBE are single points on r²SCAN's structures, scaled evenly to each method's own bulk volume. The bicrystal's mesh has 192 k-points, a Gaussian smearing of 0.15 eV is extrapolated to none, and the smooth cutoff's middle is 510 eV in r²SCAN, 480 eV in PBEsol and 480 eV in RPBE. The search for lower electronic states was on for these energies.", "search": "Potentials only proposed the structures. 13,492 trials, many with annealing, varied the grains' slide and the boundary's number of atoms, in repeats of up to 5 coincidence cells, at the crystal's own composition. Most ran on the learned potential NEP89, and the learned potential PET-MAD ranked the best. The first two searches, which were independent, did not end on the same energy. No other form came close on the potential, and r²SCAN relaxed this one. The cut is the weakest that the potential found among 17 flat and wavy ones, with the two weakest compared in r²SCAN.", "lab_check": "Our energies of conducting compounds' boundaries have no lab check, as we found no usable measurement.", "our_tests": "These are of samples from all our crystals. Of 62 boundaries searched again, about three times as long and from other seeds, 4 fell by 3 to 5% in energy and no other by over 1%. In 30, grains 1.7 times as thick changed the energy by 1.3% on average (at most 6.5%), and the excess volume by 0.03 Å (10% of its mean). Relaxing 13 again, with no symmetry and the program's own tolerances and test for saddles, left 12 within 0.5%, while one grain of the other transformed. On six, VASP's r²SCAN was within 3% of our DFT code's in the work of separation, and in the energy within 4%, or 0.003 J/m² for a twin of 0.02.", "doubts": ["Its work of separation is an upper bound, as a larger repeat or a further search may find a weaker cut."], "geometry": {"relation": "The upper grain is the lower one turned by 180° about the boundary's normal.", "disorientation_deg": 82, "lower_grain's_directions": {"x": "[1-210]", "y": "[10-1-1]"}, "r²SCAN_lattice_constants_A": [2.937, 2.937, 2.885], "in_series": ["twins by 180° on planes through [1-210], at 59° (twice the plane's angle to (0001))", "twins by 180° about the boundary's normal"]}, "boundary_energy_J_m2": {"r²SCAN": 1.331, "PBEsol": 1.371, "RPBE": 0.996}, "work_of_separation_J_m2": {"r²SCAN": 5.27, "PBEsol": 5.58, "RPBE": 4.41}, "agreement": "The methods agree on the sign of the boundary's energy, and span 28% of r²SCAN's value. The methods agree on the sign of the work of separation, and span 22% of r²SCAN's value.", "r²SCAN_form": {"about": "A bond joins unlike atoms within 2.78 Å, so any between like atoms go uncounted. An atom is disturbed if its nearest shells, of twelve or more atoms, lie, as a root mean square, over a tenth of the shortest bond from their places in either grain. A hole's radius is the distance from its middle to the nearest nucleus. Counts are for one boundary.", "excess_volume_A3_per_A2": 0.49, "repeat_in_coincidence_cells": 1, "repeat's_area_A2": 17.2, "the_boundary's_plane_is": "no mirror or glide plane", "disturbed_atoms_per_nm2": 58.2, "net_bonds_missing_per_nm2": 23.3, "bonds_cut_in_separation_per_nm2": 23.3, "shortest_distances_A": {"bicrystal": {"N–N": 2.68, "N–Ta": 2.04, "Ta–Ta": 2.87}, "bulk": {"N–N": 2.88, "N–Ta": 2.23, "Ta–Ta": 2.88}}, "roomiest_hole's_radius_A": {"bicrystal": 2.19, "bulk": 1.84}}, "r²SCAN_sites": {"about": "The 10 most disturbed of the boundary's unlike sites, and then the bulk's.", "columns": ["element", "height_over_the_boundary_A", "in_each_repeat", "bonds", "shortest_bond_A", "mean_bond_A", "voronoi_volume_A3", "bader_charge_e"], "rows": [["N", 0.2, 1, 5, 2.12, 2.19, 11.2, -1.67], ["Ta", 0.21, 1, 5, 2.04, 2.17, 12.5, 1.87], ["Ta", -1.01, 1, 5, 2.14, 2.22, 13.3, 1.45], ["N", -1.75, 1, 5, 2.04, 2.12, 10.3, -1.65], ["N", 1.61, 1, 5, 2.11, 2.12, 11.1, -1.72], ["Ta", 1.79, 1, 5, 2.11, 2.22, 12.7, 1.61], ["Ta", -2.33, 1, 5, 2.14, 2.2, 12.2, 1.42], ["N", 2.82, 1, 5, 2.14, 2.2, 11.7, -1.62], ["N", -2.75, 1, 6, 2.21, 2.25, 11.0, -1.7], ["Ta", 3.15, 1, 6, 2.13, 2.2, 10.6, 1.79], ["Ta", "bulk", null, 6, 2.23, 2.23, 10.8, 1.66], ["N", "bulk", null, 6, 2.23, 2.23, 10.8, -1.66]]}, "r²SCAN_structure": {"about": "The relaxed bicrystal, in Cartesian Å. One boundary lies at z = 14.29, and the other at about 0.", "cell": [[2.937, 0.0, 0.0], [0.0, 5.847, 0.0], [0.0, 0.0, 28.58]], "atoms": ["N 0.00 0.46 0.20", "Ta 1.47 4.55 0.21", "N 0.00 3.95 1.61", "Ta 0.00 1.85 1.79", "N 1.47 0.49 2.82", "Ta 1.47 4.14 3.15", "N 0.00 2.70 4.01", "Ta 0.00 0.53 4.38", "N 1.47 4.92 5.24", "Ta 1.47 2.74 5.66", "N 0.00 1.29 6.50", "Ta 0.00 4.96 6.91", "N 1.47 3.51 7.75", "Ta 1.47 1.33 8.16", "N 0.00 5.72 9.00", "Ta 0.00 3.54 9.43", "N 1.47 2.10 10.26", "Ta 1.47 5.75 10.66", "N 0.00 4.31 11.54", "Ta 0.00 2.14 11.96", "N 1.47 0.70 12.54", "Ta 1.47 4.41 13.28", "N 0.00 5.39 14.49", "Ta 1.47 1.29 14.50", "N 0.00 1.90 15.90", "Ta 0.00 3.99 16.08", "N 1.47 5.36 17.11", "Ta 1.47 1.71 17.44", "N 0.00 3.15 18.30", "Ta 0.00 5.32 18.67", "N 1.47 0.92 19.53", "Ta 1.47 3.10 19.95", "N 0.00 4.56 20.79", "Ta 0.00 0.89 21.20", "N 1.47 2.34 22.04", "Ta 1.47 4.52 22.45", "N 0.00 0.12 23.29", "Ta 0.00 2.31 23.72", "N 1.47 3.75 24.55", "Ta 1.47 0.10 24.95", "N 0.00 1.54 25.83", "Ta 0.00 3.71 26.25", "N 1.47 5.14 26.83", "Ta 1.47 1.44 27.57"]}, "notes_on_the_results": {"doubts": ["In r²SCAN, PBEsol and RPBE the cleaved cell is spin-polarised."]}, "run_times": ["search for the boundary's low forms, on the learned potential NEP89 (in LAMMPS) and the learned potential PET-MAD, 8 runs: 413 to 1,500 s each on 16 vCPUs (AMD EPYC, Intel Xeon).", "r²SCAN relaxation of the bulk, in our DFT code (2 atoms): 33 s on 16 vCPUs (AMD EPYC).", "r²SCAN relaxation of one form of the boundary, with single points of it and of the perfect crystal, in our DFT code (44 atoms): 222 s on 16 vCPUs (AMD EPYC).", "choice of the supercell (176 atoms): 2 s on 16 vCPUs (AMD EPYC).", "r²SCAN relaxation of the boundary's supercell, in our DFT code, 2 runs (176 atoms): 92 to 224 s each on 16 vCPUs (AMD EPYC).", "search for the weakest cut, on the learned potential PET-MAD (44 atoms): 39 s on 16 vCPUs (AMD EPYC).", "r²SCAN relaxation and single point of the cleaved cell, in our DFT code, 2 runs (44 atoms): 1,063 to 1,560 s each on 16 vCPUs (AMD EPYC).", "r²SCAN single points of the bicrystal and the perfect crystal, in our DFT code (22 atoms): 690 s on 16 vCPUs (AMD EPYC).", "PBEsol relaxation of the bulk, in our DFT code (2 atoms): 27 s on 16 vCPUs (AMD EPYC).", "PBEsol single points of the bicrystal and the perfect crystal, in our DFT code (22 atoms): 388 s on 16 vCPUs (AMD EPYC).", "PBEsol single point of the cleaved cell, in our DFT code (44 atoms): 215 s on 16 vCPUs (AMD EPYC).", "RPBE relaxation of the bulk, in our DFT code (2 atoms): 26 s on 16 vCPUs (AMD EPYC).", "RPBE single points of the bicrystal and the perfect crystal, in our DFT code (22 atoms): 401 s on 16 vCPUs (AMD EPYC).", "RPBE single point of the cleaved cell, in our DFT code (44 atoms): 223 s on 16 vCPUs (AMD EPYC)."]}